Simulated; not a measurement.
{"material": "Fm-3m CoSi₂(111) on I-42d CuGaSe₂(101)", "family": "metals on semiconductors and insulators", "design": {"substrate": "CuGaSe2", "film": "CoSi2", "fit": 1}, "method": "One abrupt interface between two stoichiometric slabs in vacuum, at 0 K, with the film strained to the substrate. Indices are on the axes of each space group's standard setting. Each crystal was relaxed beforehand in r²SCAN+rVV10 in VASP. The learned potential PET-MAD ranked its faces and endings, and with D3 chose the arrangement, and but for magnetic metals and some other magnets set the film's thinning and inner displacements and each slab's far face, which DFT holds as they are. r²SCAN+rVV10 in our DFT code (PAW, 480 eV, dipole correction) relaxed up to 6 Å on each side of the interface, and the same atoms of each slab alone, for up to three pairs of endings. The values are those of the pair with the highest work of separation less the cost of its two cuts, which is the potential's less what the bare slabs gain in DFT. Band edges are those of the unstrained bulk crystals in HSE06, plus any spin–orbit shift from r²SCAN in VASP, lined up by the atoms' potentials in each slab's middle, and followed to the interface along any field there.", "check_against_measurements": {"summary": "The barriers were compared with published measurements on 249 pairs, whatever face was measured and with a pair's two barriers related by its measured gap, and were 0.45 eV off for electrons and 0.53 for holes (root mean square), with the largest misses on wide gaps. Their differences between two substrates under one metal beat predicting none, though for electrons only narrowly without the gaps of over 5 eV, but those between two metals on one substrate didn't: they were 0.44 eV off against 0.38, though 70% of those measured at 0.2 eV or more had the right sign. The works were compared with those of 62 pairs, mostly from liquid drops on ceramics or glass and then raised by 28% (the median by which the solid metals' calculated surface energies exceed their liquids' measured surface tensions), and were 0.76 J/m² too high on average, most of all on nitrides, SiC and diamond, and their differences were worse than predicting none (1.04 against 0.54 J/m²). The dipole is unchecked. Where two metals' barriers were calculated to differ by 0.65 eV or more, the measured difference was typically a third of that, so a ranking of metals is the calculation's, and may not hold in real contacts. The 25 electron barriers that were calculated at 0.6 eV or less, with 1.5 eV or more for holes, were 0.5 eV too low on average. About a fifth of the library was added after this comparison: most of its magnets, ordered alloys and semimetals, every crystal of over 24 atoms, and those with Pr, Nd or a noble gas. Eleven electron barriers with those metals, seven of them Cr's, were then 0.77 eV off, or 0.43 without Cr on BN, which was 2.2 eV too low. Three more were stopped unfinished.", "properties": {"electron barrier": {"bar": "missed, with an error in a change of substrate of 0.63 eV, against a bar of 0.40 and 1.31 for predicting no change", "least_change_taken_as_resolved": "0.65 eV"}, "hole barrier": {"bar": "missed, with an error in a change of substrate of 0.80 eV, against a bar of 0.40 and 1.71 for predicting no change", "least_change_taken_as_resolved": "0.8 eV"}}, "failed": {"a barrier's change between two metals on one substrate": "an error of 0.44 eV, against a bar of 0.40 and 0.38 for predicting no change", "work of separation": "an error in a change of 1.04 J/m², against a bar of 0.45 and 0.54 for predicting no change"}}, "known_limit": "Against measurements of liquid metals on crystals with a gap, this method's works of separation did worse than predicting no change. They are those of ideal, clean faces, and can be many times the measured ones, above all on diamond, SiC and nitrides. Our DFT code often warns that a k-mesh, which is shifted off Γ, lacks the crystal's symmetry. For 107 bulk crystals with that warning, the HSE06 gaps were within 0.1 eV of VASP's. Its effect on the slabs is untested.", "warnings": ["Nothing tests how far the two crystals would react in time, or whether this interface could be grown. Other faces, endings or oxygen contents can give very different values."], "caution": "Some of these results are doubtful; see the notes after them.", "substrate": {"formula": "CuGaSe2", "space_group": "I-42d", "lattice_lengths_A": [5.594, 5.594, 11.04], "face": "(101)", "cells_in_the_ending": 1, "outer_planes_before_relaxing": "Cu, Se at 0.6 Å, Cu at 1.2 Å, Se at 1.9 Å", "on_the_relaxed_bare_face": "each element's outermost atom lies at a depth of 0.0 Å for Se, 0.6 Å for Cu and 2.1 Å for Ga", "hse06_gap_eV": 1.36, "r2scan_rvv10_gap_without_spin_orbit_coupling_eV": 0.59, "spin_orbit_coupling_included": true, "bare_ionisation_energy_eV": 5.54, "bare_electron_affinity_eV": 4.18}, "film": {"formula": "CoSi2", "space_group": "Fm-3m", "lattice_lengths_A": [5.308, 5.308, 5.308], "face": "(111)", "cells_in_the_ending": 1, "outer_planes_before_relaxing": "Si, Co at 0.8 Å, Si at 1.5 Å", "on_the_relaxed_bare_face": "each element's outermost atom lies at a depth of 0.0 Å for Si and 0.6 Å for Co", "note": "The lattice lengths are the unstrained crystal's, and the bare levels the strained film's.", "bare_work_function_eV": 5.13}, "fit": "8 cells of CoSi₂(111) on 3 of CuGaSe₂(101), with [1-21] along [11-1], in 103.9 Å² and 216 atoms; the film is strained by +4.5% and +1.8% in the plane and −1.8% along its normal", "values": {"electron_barrier_eV": 0.54, "hole_barrier_eV": 0.82, "work_of_separation_J_per_m2": 1.25, "shortest_distance_across_A": 2.32, "interface_dipole_eV": 0.42}, "standard_errors": {}, "definitions": {"electron_barrier_eV": "The substrate's conduction edge less the Fermi level.", "hole_barrier_eV": "The Fermi level less the substrate's valence edge.", "work_of_separation_J_per_m2": "The energy to part the interface into two relaxed slabs, with the film still strained.", "shortest_distance_across_A": "The shortest distance between an atom of the substrate and one of the film.", "interface_dipole_eV": "How far joining raises the film's levels against the substrate's, from where a common vacuum level puts them."}, "search": ["the learned potential PET-MAD, with D3's dispersion, relaxed 32 placings of 2 pairs of endings, and has a work of separation of 1.30 J/m² for this one", "CuGaSe₂ ends, before relaxing and in one cell of its face, in Cu, Se at 0.6 Å, Cu at 1.2 Å, Se at 1.9 Å", "CoSi₂ ends, before relaxing and in one cell of its face, in Si, Co at 0.8 Å, Si at 1.5 Å"], "other_endings": ["in the same DFT with CuGaSe₂ ending in Se, Ga at 0.6 Å, Se at 1.3 Å, Ga at 1.9 Å, which ranks 0.30 J/m² behind: electron barrier 0.57 eV, hole barrier 0.79 eV, dipole +0.28 eV and work of separation 0.95 J/m², with a bare ionisation energy of 5.65 eV for CuGaSe₂ and Si–Se nearest across (its joined cell's furthest atom, of Se, moved 0.78 Å)"], "bonding": "shortest distance across 2.32 Å (Si–Cu, the film's atom first); contacts within 1.17 times their covalent radii and 0.7 Å of both atoms' shortest: Si–Cu 10.6 per nm² at 2.32–2.61 Å, Co–Cu 7.7 per nm² at 2.39–2.70 Å, Si–Se 2.9 per nm² at 2.44–2.55 Å, Co–Se 1.9 per nm² at 2.45–2.48 Å", "structure": {"cell_A": [[-2.797, 6.188, 0.0], [-13.986, -6.188, 0.0], [0.0, 0.0, 50.4]], "symbols": "Se Ga Se Ga Se Cu Se Cu Se Ga Se Ga Se Cu Se Cu Se Ga Se Ga Se Cu Se Cu Se Ga Se Ga Se Cu Se Cu Se Ga Se Ga Se Cu Se Cu Se Ga Se Ga Se Cu Se Cu Se Ga Se Ga Se Cu Se Cu Se Ga Se Ga Se Cu Se Cu Se Ga Se Ga Se Cu Se Cu Se Ga Se Ga Se Cu Se Cu Se Ga Se Ga Se Cu Se Cu Se Ga Se Ga Se Cu Se Cu Se Ga Se Ga Se Cu Se Cu Se Ga Se Ga Se Cu Se Cu Se Ga Se Ga Se Cu Se Cu Si Co Si Si Co Si Si Co Si Si Co Si Si Co Si Si Co Si Si Co Si Si Co Si Si Co Si Si Co Si Si Co Si Si Co Si Si Co Si Si Co Si Si Co Si Si Co Si Si Co Si Si Co Si Si Co Si Si Co Si Si Co Si Si Co Si Si Co Si Si Co Si Si Co Si Si Co Si Si Co Si Si Co Si Si Co Si Si Co Si Si Co Si Si Co Si", "substrate_atoms": 120, "positions_from_the_learned_potential_A": [[-4.18, -0.88, 7.39], [-8.78, 0.84, 8.57], [-9.87, 2.91, 8.4], [-5.61, -1.53, 9.17], [-6.91, 0.42, 9.95], [-5.48, 2.34, 10.39], [-6.99, 4.11, 11.09], [-2.83, -0.21, 11.7], [-9.8, 1.67, 12.32], [-8.39, 3.53, 12.96], [-4.22, 5.39, 13.59], [-5.59, 1.06, 14.21], [-6.99, 2.94, 14.85], [-5.59, 4.79, 15.46], [-9.77, 0.47, 16.08], [-8.39, 2.33, 16.7], [-4.2, 4.18, 17.31], [-5.59, -0.13, 17.95], [-7.01, 1.73, 18.58], [-5.59, 3.59, 19.2], [-4.2, -0.72, 19.84], [-8.39, 1.13, 20.45], [-9.77, 2.99, 21.07], [-5.59, -1.33, 21.69], [-6.99, 0.52, 22.3], [-5.59, 2.4, 22.94], [-7.01, 4.26, 23.57], [-2.8, -0.07, 24.19], [-9.79, 1.81, 24.83], [-8.39, 3.66, 25.44], [-4.17, 5.52, 26.06], [-5.56, 1.16, 26.69], [-6.97, 3.01, 27.25], [-5.63, 4.92, 27.87], [-9.73, 0.59, 28.76], [-8.23, 2.46, 29.24], [-4.08, 4.41, 29.6], [-10.5, 0.39, 31.08], [-6.59, 1.83, 31.01], [-4.46, 5.02, 31.91], [-15.37, -0.88, 7.39], [-3.19, 0.84, 8.57], [-4.28, 2.91, 8.4], [-2.81, 4.66, 9.17], [-1.31, 0.42, 9.95], [-13.87, -3.85, 10.39], [-15.38, -2.08, 11.09], [-14.02, -0.21, 11.7], [-4.2, 1.67, 12.32], [-2.8, 3.53, 12.96], [-12.61, -0.8, 13.59], [-13.99, -5.12, 14.21], [-1.4, 2.94, 14.85], [-13.99, -1.4, 15.46], [-4.17, 0.47, 16.08], [-2.8, 2.33, 16.7], [-12.59, -2.01, 17.31], [-2.8, 6.06, 17.95], [-1.42, 1.73, 18.58], [-13.99, -2.6, 19.2], [-15.38, -0.72, 19.84], [-2.8, 1.13, 20.45], [-4.17, 2.99, 21.07], [-2.8, 4.86, 21.69], [-1.4, 0.52, 22.3], [-13.99, -3.79, 22.94], [-15.41, -1.93, 23.57], [-13.99, -0.07, 24.19], [-4.2, 1.81, 24.83], [-2.8, 3.66, 25.44], [-12.57, -0.67, 26.06], [-13.94, -5.04, 26.71], [-15.32, -3.14, 27.18], [-13.99, -1.25, 27.92], [-4.26, 0.51, 28.6], [-2.87, 2.46, 28.93], [-12.51, -1.7, 29.75], [-4.98, -0.2, 30.88], [-1.42, 1.87, 30.69], [-14.35, -2.21, 31.22], [-9.77, -0.88, 7.39], [-14.38, 0.84, 8.57], [-12.67, -3.27, 8.4], [-11.2, -1.53, 9.17], [-12.5, 0.42, 9.95], [-11.08, 2.34, 10.39], [-9.79, -2.08, 11.09], [-8.42, -0.21, 11.7], [-12.59, -4.52, 12.32], [-11.19, -2.66, 12.96], [-7.01, -0.8, 13.59], [-11.19, 1.06, 14.21], [-9.79, -3.25, 14.85], [-8.39, -1.4, 15.46], [-15.36, 0.47, 16.08], [-11.19, -3.86, 16.7], [-6.99, -2.01, 17.31], [-11.19, -0.13, 17.95], [-12.61, 1.73, 18.58], [-8.39, -2.6, 19.2], [-9.79, -0.72, 19.84], [-13.99, 1.13, 20.45], [-12.57, -3.19, 21.07], [-11.19, -1.33, 21.69], [-12.59, 0.52, 22.3], [-11.19, 2.4, 22.94], [-9.81, -1.93, 23.57], [-8.39, -0.07, 24.19], [-12.59, -4.38, 24.83], [-11.19, -2.53, 25.44], [-6.97, -0.67, 26.06], [-11.1, 1.14, 26.79], [-9.75, -3.16, 27.3], [-8.35, -1.28, 27.97], [-15.45, 0.56, 28.65], [-11.31, -3.67, 29.08], [-6.76, -1.79, 29.76], [-16.55, -0.01, 30.79], [-10.04, -4.31, 31.06], [-7.97, -3.14, 31.28], [-14.92, 0.45, 43.01], [-13.99, -1.61, 42.43], [-2.22, 4.85, 41.73], [-13.99, -1.62, 40.15], [-2.22, 4.84, 39.42], [-14.93, 0.47, 38.72], [-2.22, 4.85, 37.14], [-14.93, 0.48, 36.42], [-13.99, -1.57, 35.76], [-14.91, 0.44, 34.15], [-13.95, -1.61, 33.51], [-16.1, -1.34, 32.76], [-4.44, 5.09, 43.01], [-3.5, 3.04, 42.43], [-5.72, 3.31, 41.73], [-3.5, 3.02, 40.15], [-5.72, 3.29, 39.42], [-4.44, 5.11, 38.72], [-5.72, 3.3, 37.13], [-4.45, 5.14, 36.44], [-3.52, 3.08, 35.72], [-4.43, 5.17, 34.24], [-3.58, 3.11, 33.48], [-5.77, 3.33, 32.79], [-1.29, 2.77, 43.01], [-0.36, 0.72, 42.43], [-2.57, 0.99, 41.73], [-0.36, 0.7, 40.15], [-2.57, 0.97, 39.42], [-1.29, 2.79, 38.72], [-2.59, 0.99, 37.13], [-1.3, 2.79, 36.42], [-0.36, 0.76, 35.69], [-1.33, 2.77, 34.16], [-14.3, -5.48, 33.39], [-2.6, 1.16, 32.7], [-7.93, 3.54, 43.01], [-7.0, 1.49, 42.43], [-9.21, 1.76, 41.73], [-7.0, 1.47, 40.15], [-9.22, 1.74, 39.42], [-7.94, 3.57, 38.72], [-9.2, 1.77, 37.13], [-7.91, 3.59, 36.4], [-7.01, 1.52, 35.67], [-7.92, 3.58, 34.12], [-7.09, 1.5, 33.34], [-9.33, 1.78, 32.81], [-4.78, 1.22, 43.01], [-3.85, -0.83, 42.43], [-6.07, -0.56, 41.73], [-3.85, -0.85, 40.15], [-6.07, -0.58, 39.42], [-4.79, 1.25, 38.72], [-6.06, -0.57, 37.13], [-4.8, 1.25, 36.39], [-3.86, -0.78, 35.62], [-4.82, 1.28, 34.12], [-3.83, -0.73, 33.23], [-6.07, -0.59, 32.89], [-11.43, 2.0, 43.01], [-10.5, -0.06, 42.43], [-12.71, 0.21, 41.73], [-10.49, -0.07, 40.15], [-12.71, 0.19, 39.42], [-11.43, 2.02, 38.72], [-12.71, 0.19, 37.14], [-11.44, 2.01, 36.44], [-10.5, -0.03, 35.73], [-11.43, 2.0, 34.21], [-10.5, -0.08, 33.43], [-12.67, 0.12, 32.9], [-8.28, -0.32, 43.01], [-7.35, -2.38, 42.43], [-9.56, -2.11, 41.73], [-7.35, -2.4, 40.15], [-9.57, -2.13, 39.42], [-8.28, -0.3, 38.72], [-9.55, -2.11, 37.14], [-8.28, -0.28, 36.44], [-7.35, -2.34, 35.75], [-8.29, -0.28, 34.18], [-7.35, -2.34, 33.5], [-9.52, -2.02, 32.86], [-11.78, -1.87, 43.01], [-10.84, -3.93, 42.43], [-13.06, -3.65, 41.73], [-10.84, -3.94, 40.15], [-13.06, -3.67, 39.42], [-11.78, -1.85, 38.72], [-13.06, -3.67, 37.13], [-11.76, -1.87, 36.44], [-10.85, -3.91, 35.68], [-11.73, -1.91, 34.18], [-10.82, -3.92, 33.32], [-13.06, -3.61, 32.91]], "relaxed_positions_A": [[-4.18, -0.88, 7.39], [-8.78, 0.84, 8.57], [-9.87, 2.91, 8.4], [-5.61, -1.53, 9.17], [-6.91, 0.42, 9.95], [-5.48, 2.34, 10.39], [-6.99, 4.11, 11.09], [-2.83, -0.21, 11.7], [-9.8, 1.67, 12.32], [-8.39, 3.53, 12.96], [-4.22, 5.39, 13.59], [-5.59, 1.06, 14.21], [-6.99, 2.94, 14.85], [-5.59, 4.79, 15.46], [-9.77, 0.47, 16.08], [-8.39, 2.33, 16.7], [-4.2, 4.18, 17.31], [-5.59, -0.13, 17.95], [-7.01, 1.73, 18.58], [-5.59, 3.59, 19.2], [-4.2, -0.72, 19.84], [-8.39, 1.13, 20.45], [-9.77, 2.99, 21.07], [-5.59, -1.33, 21.69], [-6.99, 0.52, 22.3], [-5.59, 2.4, 22.94], [-7.01, 4.26, 23.57], [-2.8, -0.07, 24.19], [-9.79, 1.81, 24.83], [-8.39, 3.66, 25.44], [-4.17, 5.52, 26.06], [-5.58, 1.16, 26.68], [-6.97, 3.01, 27.24], [-5.64, 4.93, 27.87], [-9.74, 0.6, 28.76], [-8.22, 2.48, 29.25], [-4.09, 4.44, 29.59], [-10.46, 0.37, 31.1], [-6.57, 1.87, 31.01], [-4.45, 5.05, 31.93], [-15.37, -0.88, 7.39], [-3.19, 0.84, 8.57], [-4.28, 2.91, 8.4], [-2.81, 4.66, 9.17], [-1.31, 0.42, 9.95], [-13.87, -3.85, 10.39], [-15.38, -2.08, 11.09], [-14.02, -0.21, 11.7], [-4.2, 1.67, 12.32], [-2.8, 3.53, 12.96], [-12.61, -0.8, 13.59], [-13.99, -5.12, 14.21], [-1.4, 2.94, 14.85], [-13.99, -1.4, 15.46], [-4.17, 0.47, 16.08], [-2.8, 2.33, 16.7], [-12.59, -2.01, 17.31], [-2.8, 6.06, 17.95], [-1.42, 1.73, 18.58], [-13.99, -2.6, 19.2], [-15.38, -0.72, 19.84], [-2.8, 1.13, 20.45], [-4.17, 2.99, 21.07], [-2.8, 4.86, 21.69], [-1.4, 0.52, 22.3], [-13.99, -3.79, 22.94], [-15.41, -1.93, 23.57], [-13.99, -0.07, 24.19], [-4.2, 1.81, 24.83], [-2.8, 3.66, 25.44], [-12.57, -0.67, 26.06], [-13.95, -5.04, 26.72], [-15.33, -3.14, 27.17], [-14.0, -1.25, 27.92], [-4.28, 0.52, 28.61], [-2.9, 2.47, 28.92], [-12.5, -1.7, 29.74], [-4.93, -0.21, 30.93], [-1.43, 1.88, 30.66], [-14.29, -2.25, 31.25], [-9.77, -0.88, 7.39], [-14.38, 0.84, 8.57], [-12.67, -3.27, 8.4], [-11.2, -1.53, 9.17], [-12.5, 0.42, 9.95], [-11.08, 2.34, 10.39], [-9.79, -2.08, 11.09], [-8.42, -0.21, 11.7], [-12.59, -4.52, 12.32], [-11.19, -2.66, 12.96], [-7.01, -0.8, 13.59], [-11.19, 1.06, 14.21], [-9.79, -3.25, 14.85], [-8.39, -1.4, 15.46], [-15.36, 0.47, 16.08], [-11.19, -3.86, 16.7], [-6.99, -2.01, 17.31], [-11.19, -0.13, 17.95], [-12.61, 1.73, 18.58], [-8.39, -2.6, 19.2], [-9.79, -0.72, 19.84], [-13.99, 1.13, 20.45], [-12.57, -3.19, 21.07], [-11.19, -1.33, 21.69], [-12.59, 0.52, 22.3], [-11.19, 2.4, 22.94], [-9.81, -1.93, 23.57], [-8.39, -0.07, 24.19], [-12.59, -4.38, 24.83], [-11.19, -2.53, 25.44], [-6.97, -0.67, 26.06], [-11.11, 1.15, 26.79], [-9.75, -3.16, 27.29], [-8.36, -1.27, 27.96], [-15.46, 0.55, 28.66], [-11.31, -3.68, 29.08], [-6.79, -1.77, 29.75], [-16.54, 0.09, 30.87], [-10.03, -4.34, 31.05], [-7.98, -3.12, 31.28], [-14.91, 0.41, 43.05], [-13.98, -1.64, 42.46], [-2.21, 4.82, 41.77], [-13.98, -1.66, 40.18], [-2.21, 4.8, 39.46], [-14.92, 0.43, 38.75], [-2.23, 4.83, 37.16], [-14.93, 0.47, 36.46], [-13.99, -1.59, 35.78], [-14.91, 0.42, 34.18], [-13.94, -1.61, 33.53], [-16.1, -1.35, 32.76], [-4.42, 5.05, 43.05], [-3.49, 3.0, 42.46], [-5.71, 3.27, 41.77], [-3.49, 2.98, 40.18], [-5.71, 3.25, 39.46], [-4.43, 5.08, 38.75], [-5.72, 3.27, 37.15], [-4.46, 5.12, 36.49], [-3.52, 3.06, 35.76], [-4.43, 5.14, 34.28], [-3.56, 3.12, 33.51], [-5.75, 3.31, 32.81], [-1.28, 2.73, 43.05], [-0.34, 0.68, 42.46], [-2.56, 0.95, 41.77], [-0.34, 0.66, 40.18], [-2.56, 0.93, 39.46], [-1.28, 2.75, 38.75], [-2.6, 0.97, 37.15], [-1.3, 2.78, 36.46], [-0.36, 0.74, 35.72], [-1.32, 2.75, 34.18], [-14.31, -5.5, 33.41], [-2.59, 1.17, 32.69], [-7.92, 3.51, 43.05], [-6.99, 1.45, 42.46], [-9.2, 1.72, 41.77], [-6.99, 1.44, 40.18], [-9.21, 1.7, 39.46], [-7.92, 3.53, 38.75], [-9.2, 1.76, 37.15], [-7.91, 3.58, 36.43], [-7.01, 1.51, 35.7], [-7.9, 3.57, 34.15], [-7.08, 1.49, 33.37], [-9.32, 1.77, 32.84], [-4.77, 1.19, 43.05], [-3.84, -0.87, 42.46], [-6.06, -0.6, 41.77], [-3.84, -0.89, 40.18], [-6.06, -0.62, 39.46], [-4.78, 1.21, 38.75], [-6.06, -0.58, 37.14], [-4.8, 1.23, 36.43], [-3.86, -0.79, 35.65], [-4.8, 1.28, 34.15], [-3.82, -0.73, 33.27], [-6.05, -0.58, 32.93], [-11.42, 1.96, 43.05], [-10.48, -0.1, 42.46], [-12.7, 0.18, 41.77], [-10.48, -0.11, 40.18], [-12.7, 0.16, 39.46], [-11.42, 1.98, 38.75], [-12.71, 0.17, 37.15], [-11.43, 2.01, 36.48], [-10.49, -0.05, 35.76], [-11.43, 1.98, 34.24], [-10.5, -0.09, 33.46], [-12.68, 0.13, 32.93], [-8.27, -0.36, 43.05], [-7.34, -2.42, 42.46], [-9.55, -2.14, 41.77], [-7.34, -2.43, 40.18], [-9.56, -2.16, 39.46], [-8.27, -0.34, 38.75], [-9.55, -2.13, 37.15], [-8.28, -0.29, 36.47], [-7.35, -2.35, 35.77], [-8.28, -0.3, 34.2], [-7.33, -2.36, 33.51], [-9.53, -2.04, 32.89], [-11.77, -1.91, 43.05], [-10.83, -3.96, 42.46], [-13.05, -3.69, 41.77], [-10.83, -3.98, 40.18], [-13.05, -3.71, 39.46], [-11.77, -1.89, 38.75], [-13.07, -3.68, 37.15], [-11.76, -1.88, 36.47], [-10.85, -3.92, 35.71], [-11.74, -1.92, 34.21], [-10.82, -3.93, 33.36], [-13.07, -3.64, 32.94]], "largest_force_eV_per_A": 0.019}, "notes_on_the_results": {"warnings": ["The joined cell has rearranged, moving an atom of Cu in CuGaSe₂ by 1.8 Å, and another search could end elsewhere.", "The crystals have begun to react or mix, and the values include that. These atoms have lost at least half of their shortest bonds to their own crystal, and are bonded to the other: 1 Cu of CuGaSe₂ (from Se to Si)."]}, "run_times": ["structure search with the learned potential PET-MAD and D3 (216 atoms): 461 s on 16 vCPUs (AMD EPYC).", "r²SCAN+rVV10 potentials and edges of a bulk crystal in our DFT code (8 atoms): 7 s on 16 vCPUs (AMD EPYC).", "HSE06 band edges of a bulk crystal in our DFT code (8 atoms): 14 s on 16 vCPUs (AMD EPYC).", "r²SCAN+rVV10 relaxation of a slab in our DFT code, 5 runs (96 to 216 atoms): 101 to 1,773 s each on 16 vCPUs (AMD EPYC, Intel Xeon).", "r²SCAN+rVV10 single point of a slab in our DFT code, 2 runs (216 atoms): 318 to 323 s each on 60 vCPUs (Intel Xeon).", "r²SCAN+rVV10 single point of a slab in our DFT code, 3 runs (96 to 120 atoms): 69 to 475 s each on 16 vCPUs (Intel Xeon)."]}